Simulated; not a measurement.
{"formula": "Fr2KGdCl6", "space_group": "Fm-3m", "property": "magnetic ground state among collinear orders", "method": {"name": "r²SCAN+rVV10", "program": "dft", "known_error": "On compounds whose moments are Gd's in our tests, it told rightly whether a magnet has a net moment or is an antiferromagnet in 74 of 88, and gave a net moment to 14 of the 68 antiferromagnets."}, "notes": ["The moments are spins alone, and a site's is that within a sphere whose radius is about 0.4 of its atom's shortest bond.", "The values with spin–orbit coupling rest on a further run, with no atom moved and the spins started along c. All the others leave it out.", "Nearly all the compounds of Fr from which the hull is built are copies of like elements' compounds, so a missing competing phase is likelier than usual.", "The gap of a halide in r²SCAN+rVV10 is typically 25 to 35% too narrow, by our tests.", "With spin–orbit coupling a gap in r²SCAN+rVV10 is usually too narrow, so it needn't be nearer the real one than the gap without."], "caution": "Some of these results are doubtful; see the notes after them.", "structure": {"cell": {"a": 11.166}, "sites": [["Fr", "8c", 0.25, 0.25, 0.25], ["K", "4a", 0, 0, 0], ["Gd", "4b", 0.5, 0.5, 0.5], ["Cl", "24e", 0.2629, 0, 0]], "relaxed_in": "r²SCAN+rVV10", "starting_structure": "a guess, made by putting other elements into another crystal's structure, with its cell estimated from like compounds, by learned potentials and a fit to DFT's volumes"}, "values": {"magnetic_order": "ferromagnetic", "kind_of_order_is_decided_in_this_method": false, "net_moment_μB_per_formula_unit": 7.0, "magnetisation_T": 0.23, "site_moments_μB": {"Gd": 6.94}, "with_spin_orbit": {"sizes_of_spin_moments_μB": {"Gd": 6.91}, "net_spin_moment_μB_per_formula_unit": 6.97}, "without_it_on_the_same_k_points": {"sizes_of_spin_moments_μB": {"Gd": 6.94}, "net_spin_moment_μB_per_formula_unit": 7.0}, "list_of_orders": [{"order": "spins opposed in 2/3 of the Gd–Gd pairs at 7.90 Å", "energy_meV_per_magnetic_atom": -0.1}, {"order": "spins opposed in half of the Gd–Gd pairs at 7.90 Å", "energy_meV_per_magnetic_atom": 0.0}, {"order": "parallel spins", "energy_meV_per_magnetic_atom": 0}]}, "ground_state": {"method": "r²SCAN+rVV10", "program": "dft", "energy_above_hull_meV_per_atom": 0}, "notes_on_the_results": {"notes": ["By their coarse meshes of k-points, the list's energies can be several meV off.", "The magnetic order is undecided, since the lowest states are too close to rank with confidence. One of them has opposed spins and no net moment, and the values are for another. The spins lie 7.9 Å or more apart and hardly couple, so they would be paramagnetic at all but the lowest temperatures.", "This is the lowest state found from three collinear starts. The list's distances and energies, per Gd, are from rougher runs with fewer k-points, on the structure relaxed from parallel spins. With the full k-points, and relaxed only where that promised a gain, the best other state lies within 0.1 meV per Gd of it."]}}